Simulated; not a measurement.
{"formula": "Ba2Sc3Sn4", "space_group": "P2_1/c", "property": "Bader charges", "method": {"name": "r²SCAN, with Bader's analysis of the density", "program": "our DFT code", "known_error": "In our tests on over 100 crystals, our DFT code's and VASP's mean charges of an element differed by 0.01 e in the median, and by about 0.3 e at most, in perchlorates, where our DFT code's match a calculation with all the electrons."}, "notes": ["Sites are numbered by element in the order of the structure's list, and are given only where an element's atoms differ by 0.05 e or more.", "A Bader charge is not an oxidation state: in a salt it's usually smaller, and in an alloy it also counts how the atoms share the space.", "Our own script averages the atoms' charges, and gives any maximum of the density on a bond between two like atoms of a non-metal or metalloid to those atoms.", "Electrons between the atoms, as in an electride, count as an atom's unless the density has a maximum there.", "The values leave out spin–orbit coupling.", "The remaining notes are on the crystal's structure and ground state.", "r²SCAN can give a metal moments that are too large, or that the real one lacks, and can choose the wrong order."], "caution": "The crystal's structure or ground state is in some doubt; see the notes after the results.", "values": {"mean_charges_e": {"Ba": 1.15, "Sc": 1.44, "Sn": -1.66}, "charges_of_unlike_sites_e": {"Sn1": -1.7, "Sn2": -1.61}, "mean_basin_volumes_Å3": {"Ba": 27.9, "Sc": 14.8, "Sn": 41.6}}, "structure": {"cell": {"a": 8.318, "b": 8.363, "c": 8.042, "beta": 107.85}, "sites": [["Ba", "4e", 0.3175, 0.1674, 0.4426], ["Sc", "2a", 0, 0, 0], ["Sc", "4e", 0.242, 0.6639, 0.2475], ["Sn", "4e", -0.0044, 0.1309, 0.6364], ["Sn", "4e", 0.4026, 0.5493, 0.6193]], "relaxed_in": "r²SCAN", "starting_structure": "a guess, made by putting other elements into a known structure and scaling its cell"}, "ground_state": {"method": "r²SCAN", "program": "our DFT code", "energy_above_hull_meV_per_atom": 76, "magnetic_order": "ferromagnetic", "kind_of_order_is_decided_in_this_method": false}, "notes_on_the_results": {"notes": ["The remaining notes are on the crystal's structure and ground state.", "The magnetic order is undecided, since the lowest states are too close to rank with confidence."]}, "run_times": {"this_property": ["Our DFT code, r²SCAN single point with Bader charges (18 atoms, 180 k-points, spin-polarised): 2.1 min on 16 vCPUs (AMD EPYC)."]}}